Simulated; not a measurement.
{"title": "Diffusion of In through RhSi, as an interstitial", "series": ["Guests in RhSi, between the sites", "In in silicides, between the sites"], "method": "Plane-wave PAW DFT in our DFT code, in a neutral periodic cell of the ideal crystal, of fixed size, at 0 K, with no zero-point energy or spin–orbit coupling. The learned potential PET-OMat-S 1.0 proposed starting structures, and gives none of the values. r²SCAN relaxed them with quicker settings: a 2×2×2 k-mesh, a smearing of 0.2 eV, coarser grids, larger cores for a host's late metals, and plane waves that fade out around 390 eV. r²SCAN's energies are single points at those structures, on a 6×6×5 mesh (interpolated from a coarser one) with that cutoff at 450 eV and a search for lower electronic and magnetic states, and are extrapolated from a smearing of 0.1 eV to none. PBEsol, RPBE and optB86b-vdW gave single points on the coarse mesh, with spin only where r²SCAN has moments and with those structures stretched to each one's own lattice, and take r²SCAN's correction for the mesh.", "search": "Since a low form had been set aside, a wider search let a displaced atom go about 5.6 Å from the guest, in place of 4.7. That one isn't kept. In the one that is, the potential found 27 forms and tried 105 paths between them. Over all the searches, r²SCAN made 59 relaxations, screened the saddles that could matter by single points, and made 43 climbing-image elastic bands, from bent starts. No saddle's vibrations were calculated. The search lets the guest push out a host atom that stays near, but adds no other defect to the ideal crystal. This is diffusion through the perfect lattice, while in a real film grain boundaries are often much faster.", "definitions": "The migration barrier is the highest saddle of the lowest path found on which the guest can travel without end, over the defect's lowest form. The highest saddle over the guest's own element is the solution energy plus the barrier. The guest comes from body-centred tetragonal In. A relaxation volume is by how much the defect would swell the crystal at a fixed shape (which the bulk modulus also assumes), and directions are on the conventional cell's three axes.", "known_errors": "Interstitials' barriers in compounds haven't been checked against measurements. In tests, a final mesh 1.6 times as dense moved 9 barriers by 0.01 eV on average (0.4% of their size, and 0.03 eV at most), and 21 vacancies' formation energies by 0.03 eV on average (1.4% of their size, and 0.13 eV at most). Cells of twice the size moved 14 barriers by 0.09 eV on average (3.0% of their size, and 0.39 eV at most), and 12 vacancies' formation energies by 0.07 eV on average (2.3% of their size, and 0.29 eV at most). VASP in our DFT code's place moved 7 barriers by 0.01 eV on average (0.3% of their size, and 0.02 eV at most), and 4 vacancies' formation energies by 0.01 eV on average (0.3% of their size, and 0.02 eV at most). The search can miss a lower path or form. Of 53 routes that a test searched again, twice as hard and with other potentials, 4 ended with a saddle or a resting form over 0.1 eV lower, and 2 with one that much higher, by up to 23% of the barrier. ", "host": {"name": "RhSi", "structure": "MnP type", "space_group": "Pnma (62)", "r²SCAN lattice constants, Å": [5.545, 3.092, 6.376], "r²SCAN bulk modulus, GPa": 218, "supercell": "96 sites, at least 11.26 Å from their images", "formation energy, eV per atom": {"r²SCAN": -0.85, "PBEsol": -0.88, "RPBE": -0.79, "optB86b-vdW": -0.78}, "r²SCAN mean Bader charges, e": {"Rh": -0.81, "Si": 0.81}, "r²SCAN chemical potentials, in eV from the pure elements'": {"Rh-rich": {"Rh": 0.0, "Si": -1.69}, "Si-rich": {"Rh": -1.69, "Si": 0.0}}}, "values": {"migration barrier, eV": {"r²SCAN": 2.06, "PBEsol": 2.13, "RPBE": 1.91, "optB86b-vdW": 2.05}, "solution energy, eV": {"r²SCAN": 3.6, "PBEsol": 3.85, "RPBE": 3.65, "optB86b-vdW": 3.66}, "highest saddle over the guest's own element, eV": {"r²SCAN": 5.66, "PBEsol": 5.99, "RPBE": 5.56, "optB86b-vdW": 5.71}, "directions": "That barrier is for travel along [0 1 0] or any equivalent.", "migration barrier in all three dimensions, eV": {"r²SCAN": 2.17, "PBEsol": 2.2, "RPBE": 1.95, "optB86b-vdW": 2.12}, "agreement": "r²SCAN, PBEsol, RPBE and optB86b-vdW put the migration barrier from 1.91 to 2.13 eV, a spread of 11% of r²SCAN's value."}, "rates": {"about": "Each is log₁₀ of a rate in s⁻¹, as ν exp(−E/kT) with that functional's energy. ν is 4.8 THz, the frequency in a sine-shaped well of the limiting hop's r²SCAN height, length and mass. That leaves out the entropy and the number of equivalent hops, which can add two or more decades, and an error of 0.1 eV is 0.75 decades at 400 °C.", "one interstitial's passages over the highest saddle": {"100 °C": {"r²SCAN": -15.2, "PBEsol": -16.1, "RPBE": -13.2, "optB86b-vdW": -15.0}, "400 °C": {"r²SCAN": -2.8, "PBEsol": -3.3, "RPBE": -1.6, "optB86b-vdW": -2.7}, "800 °C": {"r²SCAN": 3.0, "PBEsol": 2.7, "RPBE": 3.7, "optB86b-vdW": 3.0}}}, "the lowest form, in r²SCAN": {"form": "The guest is on a site of Si, 0.13 Å from its centre. An atom of Si (3.0 Å from the guest) lies off the sites, 2.29 Å from an atom of Si.", "guest's nearest atoms' distances, Å": {"Rh": [2.58, 2.58, 2.6, 2.67, 2.67, 2.68], "Si": [2.74, 2.74, 3.02, 3.16, 3.16]}, "guest's Bader charge, e": 0.72, "guest's Bader volume, Å³": 14.4, "guest's moment, μB": 0.0, "relaxation volume, Å³": 23.5, "atoms around the guest (x y z from it, Å)": "Rh 1.12 -1.78 1.51; Rh 1.12 1.78 1.51; Rh -1.87 0.00 -1.82; Rh -1.74 1.82 0.91; Rh -1.74 -1.82 0.91; Rh 1.06 0.00 -2.46; Si 2.09 1.56 -0.84; Si 2.09 -1.55 -0.84; Si -3.01 0.00 0.28; Si 0.06 -3.15 -0.13; Si 0.06 3.15 -0.13"}, "the highest saddle, in r²SCAN": {"on a hop in which": "the guest moves 1.59 Å and an atom of Si moves 1.19 Å", "guest's nearest atoms' distances, Å": {"Rh": [2.46, 2.53, 2.63, 2.65, 2.72, 2.73], "Si": [2.48, 2.66, 2.66, 2.92]}, "guest's Bader charge, e": 0.59, "guest's Bader volume, Å³": 14.0, "guest's moment, μB": 0.0, "relaxation volume, Å³": 29.3, "atoms around the guest (x y z from it, Å)": "Rh -1.89 -0.16 -1.57; Si 2.44 -0.13 0.44; Rh 1.16 -0.16 -2.25; Rh -1.78 1.45 1.28; Rh 1.09 1.48 1.90; Si -0.05 -2.66 0.03; Si -0.09 2.65 0.23; Rh -1.76 -1.66 1.24; Rh 1.09 -1.69 1.85; Si -0.72 -0.12 2.83"}, "path": {"about": "Energies here are r²SCAN's with the quicker settings, over form A, which is the lowest with the final ones. These hops can be repeated without end, and each round advances the guest by 3.09 Å along [0 1 0] on average.", "forms": {"A": {"energy, eV": 0.0, "form": "The guest is on a site of Si, 0.13 Å from its centre. An atom of Si (3.0 Å from the guest) lies off the sites, 2.29 Å from an atom of Si."}, "B": {"energy, eV": 0.01, "form": "The guest is on a site of Si, 0.17 Å from its centre. An atom of Si (4.6 Å from the guest) lies off the sites, 2.26 Å from an atom of Si."}, "C": {"energy, eV": 0.4, "form": "The guest is on a site of Si, 0.08 Å from its centre. An atom of Si (3.9 Å from the guest) lies off the sites, 2.23 Å from an atom of Si."}, "D": {"energy, eV": 0.48, "form": "The guest is on a site of Si, 0.47 Å from its centre. An atom of Si (2.4 Å from the guest) lies off the sites, 2.3 Å from an atom of Rh."}, "E": {"energy, eV": 2.03, "form": "The guest lies off the sites, 1.62 Å from the nearest. Empty or shared sites: Si (1.6 Å from the guest), Si (1.6 Å from the guest). An atom of Si (2.7 Å from the guest) lies off the sites, 2.3 Å from an atom of Si. An atom of Si (2.7 Å from the guest) lies off the sites, 2.3 Å from an atom of Si."}}, "hops": [{"from": "A", "to": "B", "in which": "an atom of Si moves 1.76 Å and an atom of Si moves 1.75 Å", "top, eV": 0.35}, {"from": "B", "to": "C", "in which": "an atom of Si moves 2.26 Å and an atom of Si moves 1.9 Å", "top, eV": 1.86}, {"from": "C", "to": "D", "in which": "an atom of Si moves 2.2 Å and an atom of Si moves 1.89 Å", "top, eV": 1.1}, {"from": "D", "to": "E", "in which": "the guest moves 1.59 Å and an atom of Si moves 1.19 Å", "top, eV": 2.04}, {"from": "E", "to": "D", "in which": "the guest moves 1.59 Å and an atom of Si moves 1.19 Å", "top, eV": 2.04}, {"from": "D", "to": "C", "in which": "an atom of Si moves 2.2 Å and an atom of Si moves 1.89 Å", "top, eV": 1.1}, {"from": "C", "to": "B", "in which": "an atom of Si moves 2.26 Å and an atom of Si moves 1.9 Å", "top, eV": 1.86}, {"from": "B", "to": "A", "in which": "an atom of Si moves 1.76 Å and an atom of Si moves 1.75 Å", "top, eV": 0.35}]}, "run_times": ["r²SCAN relaxation of the perfect supercell, in our DFT code (96 atoms): 36 s on 16 vCPUs (AMD EPYC).", "r²SCAN single points at the full cutoff, on the fine mesh with a search for lower electronic states, and on the coarse mesh, in our DFT code, 8 runs (96 to 97 atoms): 25 to 65 s each on one H100.", "single points in PBEsol, RPBE, optB86b-vdW, in our DFT code, 2 runs (96 to 97 atoms): 8 to 36 s each on one H100.", "relaxations of a reference crystal or molecule in each functional, in our DFT code, 8 runs (1 to 8 atoms): 6 to 69 s each on 8 vCPUs (AMD EPYC).", "a search for forms and paths with the learned potential PET-OMat-S 1.0, which only proposes structures, 2 runs (97 atoms): 1,779 to 2,338 s each on 8 vCPUs (AMD EPYC).", "a stretch of the search for the lowest path, which is many r²SCAN relaxations and elastic bands, in our DFT code, 2 runs (97 atoms): 321 to 484 s each on one H100."]}